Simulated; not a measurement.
{"formula": "FrFeS2", "space_group": "C2/c", "property": "magnetic ground state among collinear orders", "method": {"name": "r²SCAN+rVV10", "program": "dft", "known_error": "On insulators without a U in our tests, it told rightly whether a magnet has a net moment or is an antiferromagnet in 124 of 135, missed measured ordered moments by 0.4 μB on average, and gave an order to 9 of 22 that really have none."}, "notes": ["The moments are spins alone, and a site's is that within a sphere whose radius is about 0.4 of its atom's shortest bond.", "The values with spin–orbit coupling rest on a further run, with no atom moved and the spins started along c. All the others leave it out.", "Nearly all the compounds of Fr from which the hull is built are copies of like elements' compounds, so a missing competing phase is likelier than usual.", "Without a U, the gap in r²SCAN+rVV10 of a compound with moments on an open d shell can be several times too narrow."], "caution": "Some of these results are doubtful; see the notes after them.", "values": {"magnetic_order": "antiferromagnetic", "kind_of_order_is_decided_in_this_method": true, "net_moment_μB_per_formula_unit": 0.0, "site_moments_μB": {"Fe": [3.28, -3.28]}, "with_spin_orbit": {"sizes_of_spin_moments_μB": {"Fe": 3.28}}, "without_it_on_the_same_k_points": {"sizes_of_spin_moments_μB": {"Fe": 3.28}}, "list_of_orders": [{"order": "the ground state's order (spins opposed in all of the Fe–Fe pairs at 2.76 Å, all at 7.04 Å, all at 7.22 Å and none at 7.24 Å)", "energy_meV_per_magnetic_atom": -699}, {"order": "spins opposed in all of the Fe–Fe pairs at 2.76 Å, all at 7.04 Å, none at 7.22 Å and all at 7.24 Å", "energy_meV_per_magnetic_atom": -698}, {"order": "spins opposed in all of the Fe–Fe pairs at 2.76 Å, none at 7.04 Å, half at 7.22 Å and half at 7.24 Å", "energy_meV_per_magnetic_atom": -698}, {"order": "spins opposed in half of the Fe–Fe pairs at 2.76 Å, half at 7.04 Å, none at 7.22 Å and half at 7.24 Å", "energy_meV_per_magnetic_atom": -357}, {"order": "parallel spins", "energy_meV_per_magnetic_atom": 0}]}, "structure": {"cell": {"a": 7.545, "b": 12.352, "c": 5.511, "beta": 111.13}, "sites": [["Fr", "4e", 0, 0.147, 0.25], ["Fe", "4e", 0, 0.5013, 0.25], ["S", "8f", 0.1781, 0.4002, 0.0901]], "relaxed_in": "r²SCAN+rVV10", "starting_structure": "a guess, made by putting other elements into another crystal's structure, with its cell estimated from like compounds, by learned potentials and a fit to DFT's volumes"}, "ground_state": {"method": "r²SCAN+rVV10", "program": "dft", "energy_above_hull_meV_per_atom": 0}, "notes_on_the_results": {"notes": ["By their coarse meshes of k-points, the list's energies can be several meV off.", "Spins are opposed in all of the Fe–Fe pairs at 2.76 Å. The spins form alternating (001) layers, 2.6 Å apart.", "This is the lowest state found from 18 collinear starts. The list's distances and energies, per Fe, are from rougher runs with fewer k-points, on one structure close to the final one. With the two compared states relaxed and with the full k-points, this state lies 581 meV per Fe below parallel spins. The list leaves out further states, from −14.6 up. In the list, the state at 0 is a metal."]}}